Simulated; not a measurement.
{"material": "I4/mcm Fe₂B(211) on Pmc2₁ AlInN₂(010) [wurtzite (10-10)]", "family": "metals on semiconductors and insulators", "design": {"substrate": "AlInN2", "film": "Fe2B", "fit": 1}, "method": "One abrupt interface between two stoichiometric slabs in vacuum, at 0 K, with the film strained to the substrate. Indices are on the axes of each space group's standard setting. Each crystal was relaxed beforehand in r²SCAN+rVV10 in VASP. The learned potential PET-MAD ranked its faces and endings, and with D3 chose the arrangement, and but for magnetic metals and some other magnets set the film's thinning and inner displacements and each slab's far face, which DFT holds as they are. r²SCAN+rVV10 in our DFT code (PAW, 480 eV, dipole correction) relaxed up to 6 Å on each side of the interface, and the same atoms of each slab alone, for up to three pairs of endings. The values are those of the pair with the highest work of separation less the cost of its two cuts, which is the potential's less what the bare slabs gain in DFT. Band edges are those of the unstrained bulk crystals in HSE06, plus any spin–orbit shift from r²SCAN in VASP, lined up by the atoms' potentials in each slab's middle, and followed to the interface along any field there.", "check_against_measurements": {"summary": "The barriers were compared with published measurements on 249 pairs, whatever face was measured and with a pair's two barriers related by its measured gap, and were 0.45 eV off for electrons and 0.53 for holes (root mean square), with the largest misses on wide gaps. Their differences between two substrates under one metal beat predicting none, though for electrons only narrowly without the gaps of over 5 eV, but those between two metals on one substrate didn't: they were 0.44 eV off against 0.38, though 70% of those measured at 0.2 eV or more had the right sign. The works were compared with those of 62 pairs, mostly from liquid drops on ceramics or glass and then raised by 28% (the median by which the solid metals' calculated surface energies exceed their liquids' measured surface tensions), and were 0.76 J/m² too high on average, most of all on nitrides, SiC and diamond, and their differences were worse than predicting none (1.04 against 0.54 J/m²). The dipole is unchecked. Where two metals' barriers were calculated to differ by 0.65 eV or more, the measured difference was typically a third of that, so a ranking of metals is the calculation's, and may not hold in real contacts. The 25 electron barriers that were calculated at 0.6 eV or less, with 1.5 eV or more for holes, were 0.5 eV too low on average. About a fifth of the library was added after this comparison: most of its magnets, ordered alloys and semimetals, every crystal of over 24 atoms, and those with Pr, Nd or a noble gas. Eleven electron barriers with those metals, seven of them Cr's, were then 0.77 eV off, or 0.43 without Cr on BN, which was 2.2 eV too low. Three more were stopped unfinished.", "properties": {"electron barrier": {"bar": "missed, with an error in a change of substrate of 0.63 eV, against a bar of 0.40 and 1.31 for predicting no change", "least_change_taken_as_resolved": "0.65 eV"}, "hole barrier": {"bar": "missed, with an error in a change of substrate of 0.80 eV, against a bar of 0.40 and 1.71 for predicting no change", "least_change_taken_as_resolved": "0.8 eV"}}, "failed": {"a barrier's change between two metals on one substrate": "an error of 0.44 eV, against a bar of 0.40 and 0.38 for predicting no change", "work of separation": "an error in a change of 1.04 J/m², against a bar of 0.45 and 0.54 for predicting no change"}}, "known_limit": "Against measurements of liquid metals on crystals with a gap, this method's works of separation did worse than predicting no change. They are those of ideal, clean faces, and can be many times the measured ones, above all on diamond, SiC and nitrides.", "warnings": ["Under this face, AlInN₂'s ordered cell has planes with unlike shares of In and Al, where a random alloy's are alike. So its bare levels and the values belong to this ordering and ending, and needn't be the alloy's.", "AlInN₂ is a small ordered cell, which stands for a crystal whose mixed atoms are usually disordered. Its gap and band edges may differ from a random one's by a few tenths of an eV.", "Nothing tests how far the two crystals would react in time, or whether this interface could be grown. Other faces, endings or oxygen contents can give very different values."], "substrate": {"formula": "AlInN2", "space_group": "Pmc2_1", "lattice_lengths_A": [3.288, 5.762, 5.368], "face": "(010)", "cells_in_the_ending": 1, "outer_planes_before_relaxing": "InN, AlN at 1.0 Å, AlN at 2.7 Å", "on_the_relaxed_bare_face": "each element's outermost atom lies at a depth of 0.0 Å for N, 0.1 Å for In and 0.8 Å for Al", "hse06_gap_eV": 2.51, "r2scan_rvv10_gap_without_spin_orbit_coupling_eV": 1.75, "spin_orbit_coupling_included": true, "bare_ionisation_energy_eV": 6.04, "bare_electron_affinity_eV": 3.53}, "film": {"formula": "Fe2B", "space_group": "I4/mcm", "lattice_lengths_A": [5.081, 5.081, 4.226], "face": "(211)", "cells_in_the_ending": 1, "outer_planes_before_relaxing": "FeB, Fe₂ at 0.5 Å, FeB at 0.9 Å, FeB at 2.1 Å", "on_the_relaxed_bare_face": "each element's outermost atom lies at a depth of 0.0 Å for B and 0.0 Å for Fe", "note": "The lattice lengths are the unstrained crystal's, and the bare levels the strained film's.", "bare_work_function_eV": 4.74}, "fit": "2 cells of Fe₂B(211) on 3 of AlInN₂(010), with [01-1] along [10-1], in 53.0 Å² and 168 atoms; the film is strained by +2.0% and −4.7% in the plane and +1.5% along its normal", "values": {"electron_barrier_eV": 0.57, "hole_barrier_eV": 1.95, "work_of_separation_J_per_m2": 2.75, "shortest_distance_across_A": 1.5, "interface_dipole_eV": 0.64}, "standard_errors": {}, "definitions": {"electron_barrier_eV": "The substrate's conduction edge less the Fermi level.", "hole_barrier_eV": "The Fermi level less the substrate's valence edge.", "work_of_separation_J_per_m2": "The energy to part the interface into two relaxed slabs, with the film still strained.", "shortest_distance_across_A": "The shortest distance between an atom of the substrate and one of the film.", "interface_dipole_eV": "How far joining raises the film's levels against the substrate's, from where a common vacuum level puts them."}, "search": ["the learned potential PET-MAD, with D3's dispersion, relaxed 32 placings, and has a work of separation of 2.92 J/m² for this one", "AlInN₂ ends, before relaxing and in one cell of its face, in InN, AlN at 1.0 Å, AlN at 2.7 Å", "Fe₂B ends, before relaxing and in one cell of its face, in FeB, Fe₂ at 0.5 Å, FeB at 0.9 Å, FeB at 2.1 Å", "AlInN₂'s indices are on its ordered cell's axes, and its (010) is the (10-10) face of its parent wurtzite", "the potential has no spin, and was given Cr in place of Fe", "in the search, ferromagnetic Fe₂B kept its bulk's structure throughout"], "other_endings": [], "bonding": "shortest distance across 1.50 Å (B–N, the film's atom first); contacts within 1.17 times their covalent radii and 0.7 Å of both atoms' shortest: B–N 1.9 per nm² at 1.50 Å, Fe–N 3.8 per nm² at 1.97–2.00 Å, B–In 1.9 per nm² at 2.26 Å, Fe–In 5.7 per nm² at 2.55–2.78 Å", "structure": {"cell_A": [[3.288, 5.368, 0.0], [-6.576, 5.368, 0.0], [0.0, 0.0, 48.0]], "symbols": "In N Al N N Al N In In N Al N N Al N In In N Al N N Al N In In N Al N N Al N In In N Al N N Al N In In N Al N N Al N In In N Al N N Al N In In N Al N N Al N In In N Al N N Al N In In N Al N N Al N In In N Al N N Al N In In N Al N N Al N In B Fe Fe Fe Fe B B Fe Fe Fe Fe B B Fe Fe Fe Fe B B Fe Fe Fe Fe B B Fe Fe Fe Fe B B Fe Fe Fe Fe B B Fe Fe Fe Fe B B Fe Fe Fe Fe B B Fe Fe Fe Fe B B Fe Fe Fe Fe B B Fe Fe Fe Fe B B Fe Fe Fe Fe B", "substrate_atoms": 96, "positions_from_the_learned_potential_A": [[-3.29, 10.54, 7.26], [-3.29, 8.5, 7.1], [-1.64, 8.03, 7.89], [-1.65, 6.15, 8.12], [-1.65, 8.84, 9.65], [-4.93, 5.35, 9.86], [-3.29, 5.88, 10.68], [-3.29, 8.06, 10.74], [-3.29, 10.73, 12.78], [-3.29, 8.55, 12.85], [-1.64, 8.04, 13.72], [-1.64, 6.16, 13.87], [-1.64, 8.85, 15.41], [-4.93, 5.36, 15.57], [-3.29, 5.87, 16.43], [-3.29, 8.05, 16.51], [-3.29, 10.73, 18.54], [-3.29, 8.55, 18.62], [-1.64, 8.04, 19.48], [-1.64, 6.16, 19.63], [-1.64, 8.85, 21.18], [-4.93, 5.36, 21.33], [-3.29, 5.87, 22.19], [-3.29, 8.05, 22.27], [-6.56, 5.39, 24.32], [-3.28, 8.56, 24.34], [-1.63, 8.07, 25.15], [-1.63, 6.21, 25.49], [-1.65, 8.9, 26.8], [-4.96, 5.36, 27.24], [-3.3, 5.69, 28.25], [-3.3, 7.97, 27.76], [-0.0, 5.17, 7.26], [-0.0, 3.13, 7.1], [-4.93, 8.03, 7.89], [-4.93, 6.15, 8.12], [1.64, 3.48, 9.65], [1.64, 5.35, 9.86], [-0.0, 0.51, 10.68], [-0.0, 2.69, 10.74], [-0.0, 5.36, 12.78], [-0.0, 3.18, 12.85], [-4.93, 8.04, 13.72], [-4.93, 6.16, 13.87], [1.64, 3.48, 15.41], [1.64, 5.36, 15.57], [-0.0, 0.5, 16.43], [-0.0, 2.68, 16.51], [-0.0, 5.36, 18.54], [-0.0, 3.18, 18.62], [-4.93, 8.04, 19.48], [-4.93, 6.16, 19.63], [1.64, 3.48, 21.18], [1.64, 5.36, 21.33], [-0.0, 0.5, 22.19], [-0.0, 2.68, 22.27], [0.0, 5.38, 24.32], [0.0, 3.2, 24.35], [1.65, 2.7, 25.16], [-4.93, 6.2, 25.52], [1.7, 3.6, 26.78], [1.74, 5.42, 27.19], [0.02, 0.65, 28.24], [-0.04, 3.04, 27.83], [-3.29, 5.17, 7.26], [-3.29, 3.13, 7.1], [-1.64, 2.66, 7.89], [1.64, 6.15, 8.12], [-1.65, 3.48, 9.65], [-1.64, 5.35, 9.86], [-0.0, 5.88, 10.68], [-3.29, 2.69, 10.74], [-3.29, 5.36, 12.78], [-3.29, 3.18, 12.85], [-1.64, 2.67, 13.72], [1.64, 6.16, 13.87], [-1.64, 3.48, 15.41], [-1.64, 5.36, 15.57], [-0.0, 5.87, 16.43], [-0.0, 8.05, 16.51], [-3.29, 5.36, 18.54], [-3.29, 3.18, 18.62], [-1.64, 2.67, 19.48], [1.64, 6.16, 19.63], [-1.64, 3.48, 21.18], [-1.64, 5.36, 21.33], [-0.0, 5.87, 22.19], [-0.0, 8.05, 22.27], [-3.29, 5.39, 24.33], [-3.29, 3.2, 24.32], [-1.65, 2.69, 25.14], [1.65, 6.2, 25.47], [-1.72, 3.57, 26.74], [-1.68, 5.38, 27.19], [0.05, 5.66, 28.25], [-3.28, 2.76, 27.92], [-3.04, 4.39, 40.9], [-3.28, 8.93, 40.73], [-4.88, 5.49, 40.39], [-2.69, 6.39, 40.39], [-1.0, 8.32, 40.05], [-4.54, 7.49, 39.88], [-2.75, 7.91, 38.87], [-3.0, 4.4, 38.7], [-1.31, 6.33, 38.36], [-2.41, 9.9, 38.36], [-4.01, 6.47, 38.02], [-0.97, 8.32, 37.85], [-2.47, 3.37, 36.83], [-2.72, 7.91, 36.67], [-4.32, 4.48, 36.33], [-2.13, 5.37, 36.32], [-0.44, 7.3, 35.99], [-3.97, 6.47, 35.82], [-2.19, 6.89, 34.8], [-2.44, 3.38, 34.63], [-4.03, 7.99, 34.3], [-1.84, 8.89, 34.29], [-3.44, 5.45, 33.96], [-0.4, 7.31, 33.79], [-5.19, 5.04, 32.77], [-2.15, 6.89, 32.6], [-3.75, 3.46, 32.27], [-4.85, 7.03, 32.26], [-3.16, 8.97, 31.92], [-3.41, 5.45, 31.76], [-1.62, 5.87, 30.74], [-5.16, 5.04, 30.57], [-3.47, 6.97, 30.23], [-1.28, 7.87, 30.23], [-2.87, 4.43, 29.89], [-3.12, 8.97, 29.72], [0.25, 1.71, 40.9], [0.0, 6.25, 40.73], [-1.59, 2.81, 40.39], [0.6, 3.7, 40.39], [2.29, 5.63, 40.05], [-1.25, 4.81, 39.88], [0.54, 5.22, 38.87], [0.29, 1.71, 38.7], [1.98, 3.64, 38.36], [0.88, 7.22, 38.36], [-0.72, 3.78, 38.02], [2.32, 5.64, 37.85], [-5.76, 6.06, 36.83], [0.57, 5.23, 36.67], [-1.03, 1.79, 36.33], [1.16, 2.68, 36.32], [-3.72, 9.98, 35.99], [-0.68, 3.79, 35.82], [1.1, 4.2, 34.8], [-5.72, 6.06, 34.63], [-0.75, 5.31, 34.3], [1.44, 6.2, 34.29], [-0.15, 2.76, 33.96], [-3.69, 9.99, 33.79], [-1.9, 2.35, 32.77], [1.13, 4.21, 32.6], [-0.46, 0.77, 32.27], [-1.56, 4.35, 32.26], [0.13, 6.28, 31.92], [-0.12, 2.77, 31.76], [1.67, 3.19, 30.74], [-1.87, 2.36, 30.57], [-0.18, 4.29, 30.23], [2.01, 5.18, 30.23], [0.41, 1.75, 29.89], [0.16, 6.29, 29.72]], "relaxed_positions_A": [[-3.29, 10.54, 7.26], [-3.29, 8.5, 7.1], [-1.64, 8.03, 7.89], [-1.65, 6.15, 8.12], [-1.65, 8.84, 9.65], [-4.93, 5.35, 9.86], [-3.29, 5.88, 10.68], [-3.29, 8.06, 10.74], [-3.29, 10.73, 12.78], [-3.29, 8.55, 12.85], [-1.64, 8.04, 13.72], [-1.64, 6.16, 13.87], [-1.64, 8.85, 15.41], [-4.93, 5.36, 15.57], [-3.29, 5.87, 16.43], [-3.29, 8.05, 16.51], [-3.29, 10.73, 18.54], [-3.29, 8.55, 18.62], [-1.64, 8.04, 19.48], [-1.64, 6.16, 19.63], [-1.64, 8.85, 21.18], [-4.93, 5.36, 21.33], [-3.29, 5.87, 22.19], [-3.29, 8.05, 22.27], [-6.57, 5.37, 24.31], [-3.29, 8.56, 24.36], [-1.63, 8.05, 25.21], [-1.63, 6.18, 25.43], [-1.62, 8.88, 26.87], [-4.92, 5.38, 27.15], [-3.29, 5.88, 28.04], [-3.27, 8.11, 27.94], [-0.0, 5.17, 7.26], [-0.0, 3.13, 7.1], [-4.93, 8.03, 7.89], [-4.93, 6.15, 8.12], [1.64, 3.48, 9.65], [1.64, 5.35, 9.86], [-0.0, 0.51, 10.68], [-0.0, 2.69, 10.74], [0.0, 5.36, 12.78], [0.0, 3.18, 12.85], [-4.93, 8.04, 13.72], [-4.93, 6.16, 13.87], [1.64, 3.48, 15.41], [1.64, 5.36, 15.57], [0.0, 0.5, 16.43], [0.0, 2.68, 16.51], [0.0, 5.36, 18.54], [0.0, 3.18, 18.62], [-4.93, 8.04, 19.48], [-4.93, 6.16, 19.63], [1.64, 3.48, 21.18], [1.64, 5.36, 21.33], [0.0, 0.5, 22.19], [0.0, 2.68, 22.27], [0.0, 5.37, 24.31], [-0.0, 3.19, 24.36], [1.64, 2.68, 25.22], [-4.92, 6.18, 25.42], [1.64, 3.52, 26.89], [1.69, 5.38, 27.13], [0.03, 0.53, 28.04], [-0.04, 2.82, 28.04], [-3.29, 5.17, 7.26], [-3.29, 3.13, 7.1], [-1.64, 2.66, 7.89], [1.64, 6.15, 8.12], [-1.65, 3.48, 9.65], [-1.64, 5.35, 9.86], [-0.0, 5.88, 10.68], [-3.29, 2.69, 10.74], [-3.29, 5.36, 12.78], [-3.29, 3.18, 12.85], [-1.64, 2.67, 13.72], [1.64, 6.16, 13.87], [-1.64, 3.48, 15.41], [-1.64, 5.36, 15.57], [0.0, 5.87, 16.43], [0.0, 8.05, 16.51], [-3.29, 5.36, 18.54], [-3.29, 3.18, 18.62], [-1.64, 2.67, 19.48], [1.64, 6.16, 19.63], [-1.64, 3.48, 21.18], [-1.64, 5.36, 21.33], [0.0, 5.87, 22.19], [0.0, 8.05, 22.27], [-3.28, 5.38, 24.31], [-3.28, 3.19, 24.35], [-1.65, 2.68, 25.21], [1.64, 6.18, 25.42], [-1.68, 3.5, 26.87], [-1.68, 5.36, 27.13], [0.0, 5.81, 28.06], [-3.3, 2.7, 28.02], [-2.96, 3.62, 41.02], [-3.21, 8.16, 40.85], [-4.8, 4.73, 40.51], [-2.61, 5.62, 40.51], [-0.92, 7.55, 40.17], [-4.46, 6.72, 40.0], [-2.67, 7.14, 38.99], [-2.92, 3.63, 38.82], [-1.23, 5.56, 38.48], [-2.33, 9.14, 38.48], [-3.93, 5.7, 38.14], [-0.89, 7.56, 37.97], [-2.39, 2.6, 36.96], [-2.64, 7.15, 36.79], [-4.24, 3.71, 36.45], [-2.05, 4.6, 36.45], [-0.36, 6.53, 36.11], [-3.89, 5.7, 35.94], [-2.11, 6.12, 34.92], [-2.36, 2.62, 34.76], [-3.98, 7.2, 34.42], [-1.78, 8.13, 34.44], [-3.38, 4.68, 34.1], [-0.35, 6.52, 33.94], [-5.11, 4.27, 32.93], [-2.08, 6.11, 32.68], [-3.69, 2.65, 32.43], [-4.78, 6.29, 32.34], [-3.12, 8.16, 32.18], [-3.48, 4.7, 31.99], [-1.33, 5.2, 30.7], [-5.12, 4.27, 30.76], [-3.37, 6.06, 30.03], [-1.2, 7.25, 30.39], [-2.7, 3.74, 30.27], [-3.19, 8.19, 30.2], [0.33, 0.94, 41.02], [0.08, 5.48, 40.85], [-1.52, 2.04, 40.51], [0.68, 2.94, 40.51], [2.37, 4.87, 40.17], [-1.17, 4.04, 40.0], [0.61, 4.46, 38.99], [0.36, 0.94, 38.82], [2.06, 2.88, 38.48], [0.96, 6.45, 38.48], [-0.64, 3.02, 38.14], [2.4, 4.87, 37.97], [-5.68, 5.29, 36.96], [0.65, 4.46, 36.79], [-0.95, 1.02, 36.45], [1.24, 1.92, 36.45], [-3.64, 9.22, 36.11], [-0.61, 3.02, 35.94], [1.18, 3.44, 34.92], [-5.64, 5.31, 34.76], [-0.66, 4.52, 34.44], [1.53, 5.47, 34.43], [-0.08, 1.98, 34.08], [-3.67, 9.24, 33.97], [-1.8, 1.61, 32.9], [1.2, 3.47, 32.74], [-0.41, -0.03, 32.37], [-1.52, 3.66, 32.41], [0.22, 5.52, 32.07], [-0.06, 1.99, 31.87], [1.74, 2.44, 30.86], [-1.82, 1.58, 30.72], [-0.09, 3.54, 30.5], [2.09, 4.49, 30.24], [0.43, 0.96, 29.92], [0.1, 5.45, 29.52]], "largest_force_eV_per_A": 0.056}, "run_times": ["structure search with the learned potential PET-MAD and D3 (168 atoms): 385 s on 16 vCPUs (AMD EPYC).", "r²SCAN+rVV10 potentials and edges of a bulk crystal in our DFT code (8 atoms): 5 s on 16 vCPUs (AMD EPYC).", "HSE06 band edges of a bulk crystal in our DFT code (8 atoms): 9 s on 16 vCPUs (AMD EPYC).", "r²SCAN+rVV10 relaxation of a slab in our DFT code, 4 runs (72 to 168 atoms): 106 to 3,613 s each on 16 vCPUs (AMD EPYC, Intel Xeon).", "r²SCAN+rVV10 single point of a slab in our DFT code (168 atoms): 602 s on 60 vCPUs (Intel Xeon).", "r²SCAN+rVV10 single point of a slab in our DFT code, 2 runs (72 to 96 atoms): 78 to 118 s each on 16 vCPUs (AMD EPYC)."]}